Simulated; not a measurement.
{"formula": "Mn2CrSe4", "space_group": "P1", "property": "Bader charges", "method": {"name": "r²SCAN, with Bader's analysis of the density", "program": "our DFT code", "known_error": "In our tests on over 100 crystals, our DFT code's and VASP's mean charges of an element differed by 0.01 e in the median, and by about 0.3 e at most, in perchlorates, where our DFT code's match a calculation with all the electrons."}, "notes": ["Sites are numbered by element in the order of the structure's list, and are given only where an element's atoms differ by 0.05 e or more.", "A Bader charge is not an oxidation state: in a salt it's usually smaller, and in an alloy it also counts how the atoms share the space.", "Our own script averages the atoms' charges, and gives any maximum of the density on a bond between two like atoms of a non-metal or metalloid to those atoms.", "Electrons between the atoms, as in an electride, count as an atom's unless the density has a maximum there.", "The remaining notes are on the crystal's structure and ground state.", "r²SCAN can give a metal moments that are too large, or that the real one lacks, and can choose the wrong order."], "caution": "The crystal's structure or ground state is in some doubt; see the notes after the results.", "structure": {"cell": {"a": 6.914, "b": 6.943, "c": 6.862, "alpha": 92.34, "beta": 94.22, "gamma": 92.73}, "sites": [["Cr", "1a", 0, 0, 0], ["Cr", "1a", 0.3521, 0.7991, 0.8608], ["Mn", "1a", 0.1043, 0.3873, 0.8083], ["Mn", "1a", 0.1443, 0.6514, 0.2094], ["Mn", "1a", 0.7376, 0.5947, 0.9522], ["Mn", "1a", 0.9524, 0.7436, 0.601], ["Se", "1a", 0.166, 0.0466, 0.6908], ["Se", "1a", 0.2643, 0.5736, 0.5597], ["Se", "1a", 0.32, -0.0323, 0.1781], ["Se", "1a", 0.3958, 0.4825, 0.029], ["Se", "1a", 0.692, 0.9039, 0.7832], ["Se", "1a", 0.7823, 0.4253, 0.6416], ["Se", "1a", 0.8316, 0.8129, 0.251], ["Se", "1a", 0.9312, 0.3457, 0.1161]], "relaxed_in": "r²SCAN", "starting_structure": "a guess, made by putting other elements into a known structure and scaling its cell"}, "values": {"mean_charges_e": {"Mn": 1.07, "Cr": 1.11, "Se": -0.81}, "charges_of_unlike_sites_e": {"Se1": -0.88, "Se2": -0.84, "Se3": -0.77, "Se4": -0.84, "Se5": -0.84, "Se6": -0.69, "Se7": -0.84, "Se8": -0.8}, "mean_basin_volumes_Å3": {"Cr": 11.8, "Mn": 11.8, "Se": 31.6}}, "ground_state": {"method": "r²SCAN", "program": "our DFT code", "energy_above_hull_meV_per_atom": 136, "magnetic_order": "antiferromagnetic"}, "notes_on_the_results": {"notes": ["The remaining notes are on the crystal's structure and ground state.", "The crystal's relaxation moved far from the starting structure.", "Another structure of this formula, one built by analogy with a form of Mn₂CrO₄, in space group Imma, lies 116 meV per atom below the crystal.", "The ground state's bands, in r²SCAN, touch or overlap only slightly, and that functional can close a real gap."]}, "run_times": {"this_property": ["Our DFT code, r²SCAN single point with Bader charges (28 atoms, 144 k-points, spin-polarised): 8.4 min on 16 vCPUs (AMD EPYC)."]}}